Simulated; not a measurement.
{"series": "Ordered monolayers: R = 1H,1H,2H,2H-perfluorodecyl; bare monoclinic ZrO₂(001); 1.86 molecules per nm²", "what_changes": "the head", "about": "These values are gathered from the members' own records, and the series may have further members that aren't given here. A pair of members is compared in the methods that have both. The methods disagree on it if two put it in opposite orders, each by more than any stated margin, and it's otherwise too close to tell if one is within that margin. Signs are counted likewise. A percentage is null where the mean size is within the margin. Agreement between methods doesn't show that they're right.", "quantities": [{"quantity": "the energy of the equation, per molecule, in eV", "methods_and_checks": ["Plane-wave PAW DFT in VASP 6.6.1, at 0 K with no vibrations. rev-vdW-DF2 relaxed the structures, and r²SCAN+rVV10, optB88-vdW and BEEF-vdW are single points on those. These calculations missed our marks against measured monolayers, as their changes of work function are off by 69 to 87%, mostly too negative, and their energies are unchecked. A second, harder search of 55 random layers found a packing over 0.1 eV lower for 3 of them, by up to 0.3 eV (16%). It moved their changes of work function, which depend strongly on the packing, by about 0.14 eV (12%) on average, and by up to 1.6 eV."], "members": [{"member": "R–COOH → RCOO* + H*", "note": "One of the face's O has moved by 1.9 Å under the layer, and the values include that change of the face.", "rev-vdW-DF2": -3.11, "r²SCAN+rVV10": -3.58, "optB88-vdW": -3.73, "BEEF-vdW": -2.8}, {"member": "R–NH₂ → RNH₂*", "rev-vdW-DF2": -1.94, "r²SCAN+rVV10": -2.14, "optB88-vdW": -2.5, "BEEF-vdW": -1.87}, {"member": "R–OH → RO* + H*", "rev-vdW-DF2": -2.82, "r²SCAN+rVV10": -3.17, "optB88-vdW": -3.39, "BEEF-vdW": -2.64}, {"member": "R–PO(OH)₂ → RPO₃H* + H*", "note": "Protons moved as it relaxed. In each cell the molecules have given 2 to the face, where by the equation they give 1. The values are of the relaxed structure. One of the face's O has moved by 1.8 Å under the layer, and the values include that change of the face.", "rev-vdW-DF2": -4.6, "r²SCAN+rVV10": -5.19, "optB88-vdW": -5.18, "BEEF-vdW": -3.91}, {"member": "R–SH → RS* + H*", "rev-vdW-DF2": -2.19, "r²SCAN+rVV10": -2.5, "optB88-vdW": -2.71, "BEEF-vdW": -1.94}, {"member": "R–SO₃H → RSO₃* + H*", "note": "One of the face's O has moved by 1.8 Å under the layer, and the values include that change of the face.", "rev-vdW-DF2": -3.45, "r²SCAN+rVV10": -3.91, "optB88-vdW": -4.02, "BEEF-vdW": -3.2}], "agreement": {"margin": 0.1, "all methods": {"on_each_member's_sign": {"agree": 6, "disagree": 0}, "on_each_pair's_order": {"agree": 14, "disagree": 0, "too_close_to_tell": 1}}, "r²SCAN+rVV10 against rev-vdW-DF2": {"on_each_member's_sign": {"agree": 6, "disagree": 0}, "on_each_pair's_order": {"agree": 15, "disagree": 0}, "mean_difference": -0.397, "mean_absolute_difference_as_percent_of_the_mean_size": 13.1, "mean_absolute_difference_in_changes_between_members_as_percent_of_their_mean_size": 14.6}, "optB88-vdW against rev-vdW-DF2": {"on_each_member's_sign": {"agree": 6, "disagree": 0}, "on_each_pair's_order": {"agree": 15, "disagree": 0}, "mean_difference": -0.57, "mean_absolute_difference_as_percent_of_the_mean_size": 18.9, "mean_absolute_difference_in_changes_between_members_as_percent_of_their_mean_size": 3.2}, "BEEF-vdW against rev-vdW-DF2": {"on_each_member's_sign": {"agree": 6, "disagree": 0}, "on_each_pair's_order": {"agree": 14, "disagree": 0, "too_close_to_tell": 1}, "mean_difference": 0.292, "mean_absolute_difference_as_percent_of_the_mean_size": 9.7, "mean_absolute_difference_in_changes_between_members_as_percent_of_their_mean_size": 20.1}}}, {"quantity": "the change of work function, in eV", "methods_and_checks": ["Plane-wave PAW DFT in VASP 6.6.1, at 0 K with no vibrations. rev-vdW-DF2 relaxed the structures, and r²SCAN+rVV10, optB88-vdW and BEEF-vdW are single points on those. These calculations missed our marks against measured monolayers, as their changes of work function are off by 69 to 87%, mostly too negative, and their energies are unchecked. A second, harder search of 55 random layers found a packing over 0.1 eV lower for 3 of them, by up to 0.3 eV (16%). It moved their changes of work function, which depend strongly on the packing, by about 0.14 eV (12%) on average, and by up to 1.6 eV."], "members": [{"member": "R–COOH → RCOO* + H*", "note": "One of the face's O has moved by 1.9 Å under the layer, and the values include that change of the face.", "rev-vdW-DF2": -0.84, "r²SCAN+rVV10": -0.85, "optB88-vdW": -0.84, "BEEF-vdW": -0.8}, {"member": "R–NH₂ → RNH₂*", "rev-vdW-DF2": -0.88, "r²SCAN+rVV10": -0.91, "optB88-vdW": -0.88, "BEEF-vdW": -0.88}, {"member": "R–OH → RO* + H*", "rev-vdW-DF2": -0.75, "r²SCAN+rVV10": -0.71, "optB88-vdW": -0.75, "BEEF-vdW": -0.71}, {"member": "R–PO(OH)₂ → RPO₃H* + H*", "note": "Protons moved as it relaxed. In each cell the molecules have given 2 to the face, where by the equation they give 1. The values are of the relaxed structure. One of the face's O has moved by 1.8 Å under the layer, and the values include that change of the face.", "rev-vdW-DF2": -0.6, "r²SCAN+rVV10": -0.59, "optB88-vdW": -0.59, "BEEF-vdW": -0.53}, {"member": "R–SH → RS* + H*", "rev-vdW-DF2": -0.5, "r²SCAN+rVV10": -0.49, "optB88-vdW": -0.5, "BEEF-vdW": -0.47}, {"member": "R–SO₃H → RSO₃* + H*", "note": "One of the face's O has moved by 1.8 Å under the layer, and the values include that change of the face.", "rev-vdW-DF2": -0.68, "r²SCAN+rVV10": -0.67, "optB88-vdW": -0.69, "BEEF-vdW": -0.62}], "agreement": {"margin": 0.3, "all methods": {"on_each_member's_sign": {"agree": 6, "disagree": 0}, "on_each_pair's_order": {"agree": 2, "disagree": 0, "too_close_to_tell": 13}}, "r²SCAN+rVV10 against rev-vdW-DF2": {"on_each_member's_sign": {"agree": 6, "disagree": 0}, "on_each_pair's_order": {"agree": 2, "disagree": 0, "too_close_to_tell": 13}, "mean_difference": 0.005, "mean_absolute_difference_as_percent_of_the_mean_size": 2.6, "mean_absolute_difference_in_changes_between_members_as_percent_of_their_mean_size": null}, "optB88-vdW against rev-vdW-DF2": {"on_each_member's_sign": {"agree": 6, "disagree": 0}, "on_each_pair's_order": {"agree": 2, "disagree": 0, "too_close_to_tell": 13}, "mean_difference": 0.0, "mean_absolute_difference_as_percent_of_the_mean_size": 0.5, "mean_absolute_difference_in_changes_between_members_as_percent_of_their_mean_size": null}, "BEEF-vdW against rev-vdW-DF2": {"on_each_member's_sign": {"agree": 6, "disagree": 0}, "on_each_pair's_order": {"agree": 2, "disagree": 0, "too_close_to_tell": 13}, "mean_difference": 0.04, "mean_absolute_difference_as_percent_of_the_mean_size": 5.6, "mean_absolute_difference_in_changes_between_members_as_percent_of_their_mean_size": null}}}]}